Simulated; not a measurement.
{"series": "Ordered monolayers: R–COOH → RCOO* + ½ H₂; bare Ru(10-10); 3.49 molecules per nm²", "what_changes": "the tail", "about": "These values are gathered from the members' own records, and the series may have further members that aren't given here. A pair of members is compared in the methods that have both. The methods disagree on it if two put it in opposite orders, each by more than any stated margin, and it's otherwise too close to tell if one is within that margin. Signs are counted likewise. A percentage is null where the mean size is within the margin. Agreement between methods doesn't show that they're right.", "quantities": [{"quantity": "the energy of the equation, per molecule, in eV", "methods_and_checks": ["Plane-wave PAW DFT in VASP 6.6.1, at 0 K with no vibrations. rev-vdW-DF2 relaxed the structures, and r²SCAN+rVV10, optB88-vdW and BEEF-vdW are single points on those. These calculations missed our marks against measured monolayers, as their changes of work function are off by 69 to 87%, mostly too negative, and their energies are unchecked. A second, harder search of 55 random layers found a packing over 0.1 eV lower for 3 of them, by up to 0.3 eV (16%). It moved their changes of work function, which depend strongly on the packing, by about 0.14 eV (12%) on average, and by up to 1.6 eV."], "members": [{"member": "R = butyl", "rev-vdW-DF2": -2.04, "r²SCAN+rVV10": -2.2, "optB88-vdW": -2.25, "BEEF-vdW": -1.64}, {"member": "R = phenyl", "note": "A ring has leant over, and binds the metal through its own carbons, so its values are unlike an upright layer's, which in BEEF-vdW is often the lower.", "rev-vdW-DF2": -2.47, "r²SCAN+rVV10": -2.7, "optB88-vdW": -2.5, "BEEF-vdW": -1.7}, {"member": "R = octyl", "rev-vdW-DF2": -2.37, "r²SCAN+rVV10": -2.52, "optB88-vdW": -2.71, "BEEF-vdW": -2.01}, {"member": "R = 1H,1H,2H,2H-perfluorodecyl", "note": "optB88-vdW gave no energy, since one of its runs didn't converge or stopped.", "rev-vdW-DF2": -2.44, "r²SCAN+rVV10": -2.77, "BEEF-vdW": -2.41}, {"member": "R = dodecyl", "rev-vdW-DF2": -2.72, "r²SCAN+rVV10": -2.87, "optB88-vdW": -3.19, "BEEF-vdW": -2.3}, {"member": "R = octadecyl", "note": "optB88-vdW gave no energy, since one of its runs didn't converge or stopped.", "rev-vdW-DF2": -3.25, "r²SCAN+rVV10": -3.4, "BEEF-vdW": -2.74}], "agreement": {"margin": 0.1, "all methods": {"on_each_member's_sign": {"agree": 6, "disagree": 0}, "on_each_pair's_order": {"agree": 10, "disagree": 2, "too_close_to_tell": 3}}, "r²SCAN+rVV10 against rev-vdW-DF2": {"on_each_member's_sign": {"agree": 6, "disagree": 0}, "on_each_pair's_order": {"agree": 11, "disagree": 0, "too_close_to_tell": 4}, "mean_difference": -0.195, "mean_absolute_difference_as_percent_of_the_mean_size": 7.7, "mean_absolute_difference_in_changes_between_members_as_percent_of_their_mean_size": 16.1}, "BEEF-vdW against rev-vdW-DF2": {"on_each_member's_sign": {"agree": 6, "disagree": 0}, "on_each_pair's_order": {"agree": 10, "disagree": 1, "too_close_to_tell": 4}, "mean_difference": 0.415, "mean_absolute_difference_as_percent_of_the_mean_size": 16.3, "mean_absolute_difference_in_changes_between_members_as_percent_of_their_mean_size": 58.5}, "optB88-vdW against rev-vdW-DF2": {"on_each_member's_sign": {"agree": 4, "disagree": 0}, "on_each_pair's_order": {"agree": 5, "disagree": 0, "too_close_to_tell": 1}, "mean_difference": -0.262, "mean_absolute_difference_as_percent_of_the_mean_size": 10.9, "mean_absolute_difference_in_changes_between_members_as_percent_of_their_mean_size": 67.8}}}, {"quantity": "the change of work function, in eV", "methods_and_checks": ["Plane-wave PAW DFT in VASP 6.6.1, at 0 K with no vibrations. rev-vdW-DF2 relaxed the structures, and r²SCAN+rVV10, optB88-vdW and BEEF-vdW are single points on those. These calculations missed our marks against measured monolayers, as their changes of work function are off by 69 to 87%, mostly too negative, and their energies are unchecked. A second, harder search of 55 random layers found a packing over 0.1 eV lower for 3 of them, by up to 0.3 eV (16%). It moved their changes of work function, which depend strongly on the packing, by about 0.14 eV (12%) on average, and by up to 1.6 eV."], "members": [{"member": "R = butyl", "rev-vdW-DF2": -1.28, "r²SCAN+rVV10": -1.26, "optB88-vdW": -1.25, "BEEF-vdW": -1.11}, {"member": "R = phenyl", "note": "A ring has leant over, and binds the metal through its own carbons, so its values are unlike an upright layer's, which in BEEF-vdW is often the lower.", "rev-vdW-DF2": -0.75, "r²SCAN+rVV10": -0.7, "optB88-vdW": -0.71, "BEEF-vdW": -0.56}, {"member": "R = octyl", "rev-vdW-DF2": -1.23, "r²SCAN+rVV10": -1.2, "optB88-vdW": -1.19, "BEEF-vdW": -1.06}, {"member": "R = 1H,1H,2H,2H-perfluorodecyl", "note": "optB88-vdW gave no energy, since one of its runs didn't converge or stopped.", "rev-vdW-DF2": 0.65, "r²SCAN+rVV10": 0.69, "BEEF-vdW": 0.87}, {"member": "R = dodecyl", "rev-vdW-DF2": -1.23, "r²SCAN+rVV10": -1.21, "optB88-vdW": -1.19, "BEEF-vdW": -1.06}, {"member": "R = octadecyl", "note": "optB88-vdW gave no energy, since one of its runs didn't converge or stopped.", "rev-vdW-DF2": -1.24, "r²SCAN+rVV10": -1.21, "BEEF-vdW": -1.06}], "agreement": {"margin": 0.3, "all methods": {"on_each_member's_sign": {"agree": 6, "disagree": 0}, "on_each_pair's_order": {"agree": 9, "disagree": 0, "too_close_to_tell": 6}}, "r²SCAN+rVV10 against rev-vdW-DF2": {"on_each_member's_sign": {"agree": 6, "disagree": 0}, "on_each_pair's_order": {"agree": 9, "disagree": 0, "too_close_to_tell": 6}, "mean_difference": 0.0317, "mean_absolute_difference_as_percent_of_the_mean_size": 3.0, "mean_absolute_difference_in_changes_between_members_as_percent_of_their_mean_size": 1.9}, "BEEF-vdW against rev-vdW-DF2": {"on_each_member's_sign": {"agree": 6, "disagree": 0}, "on_each_pair's_order": {"agree": 9, "disagree": 0, "too_close_to_tell": 6}, "mean_difference": 0.183, "mean_absolute_difference_as_percent_of_the_mean_size": 17.2, "mean_absolute_difference_in_changes_between_members_as_percent_of_their_mean_size": 2.9}, "optB88-vdW against rev-vdW-DF2": {"on_each_member's_sign": {"agree": 4, "disagree": 0}, "on_each_pair's_order": {"agree": 3, "disagree": 0, "too_close_to_tell": 3}, "mean_difference": 0.0375, "mean_absolute_difference_as_percent_of_the_mean_size": 3.3, "mean_absolute_difference_in_changes_between_members_as_percent_of_their_mean_size": null}}}]}